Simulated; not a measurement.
{"formula": "ScVN2", "space_group": "P6_3/mmc", "property": "band gap", "method": {"name": "HSE06, without phonons or spin–orbit coupling, but for the values that name the coupling", "program": "dft", "known_error": "In our tests on 27 semiconductors to which it gave under 1 eV, HSE06 missed the measured gap by 0.2 eV on average."}, "notes": ["The change that spin–orbit coupling makes to the gap is from HSE06 made self-consistent with it."], "values": {"band_gap_eV": 0.55, "gap_type": "indirect, but nearly direct", "valence_top_at": "Γ", "conduction_bottom_at": "K", "least_direct_gap_eV": 0.58, "least_direct_gap_at": "Γ", "band_gap_with_spin_orbit_eV": 0.55, "gap_type_with_spin_orbit": "direct", "conduction_bottom_with_spin_orbit_at": "Γ", "least_direct_gap_with_spin_orbit_eV": 0.55}, "structure": {"cell": {"a": 2.96, "c": 10.203}, "sites": [["Sc", "2a", 0, 0, 0], ["V", "2c", "1/3", "2/3", 0.25], ["N", "4f", "1/3", "2/3", 0.6305]], "relaxed_in": "r²SCAN", "starting_structure": "a guess, made by putting other elements into another crystal's structure, and relaxing or resizing it with learned potentials"}, "ground_state": {"method": "r²SCAN", "program": "dft", "energy_above_hull_meV_per_atom": 70, "band_gap_eV": 0.05, "magnetic_order": "none"}, "run_times": {"this_property": ["HSE06 single point with band energies, 2 runs (8 atoms, 243 k-points, bands at 3 k-points): 14 to 25 s each on 16 vCPUs (AMD EPYC).", "HSE06 single point (8 atoms, 243 k-points): 10 s on 16 vCPUs (AMD EPYC).", "r²SCAN+SOC single point with band energies (8 atoms, 484 k-points, with a search for the band edges over many further k-points): 7 s on 16 vCPUs (AMD EPYC).", "HSE06+SOC single point (8 atoms, 243 k-points): 52 s on 16 vCPUs (AMD EPYC).", "HSE06+SOC single point with band energies (8 atoms, 243 k-points, bands at 3 k-points): 2.0 min on 16 vCPUs (AMD EPYC).", "Together these used 61 vCPU-minutes."]}}